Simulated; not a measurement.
{"series": "The slip by 1/2[1 1 -1] on (1 1 2) in D0₂₂ crystals", "what_changes": "the crystal", "about": "These values are gathered from the members' own records, and the series may have further members that aren't given here. A pair of members is compared in the methods that have both. The methods disagree on it if two put it in opposite orders, each by more than any stated margin, and it's otherwise too close to tell if one is within that margin. Signs are counted likewise. A percentage is null where the mean size is within the margin. Agreement between methods doesn't show that they're right.", "quantities": [{"quantity": "the highest energy on the straight path, in mJ/m²", "methods_and_checks": ["r²SCAN relaxed a member in the DFT code, with plane waves and PAW, and any other functional is a single point on that structure, scaled to its own volume but for HSE06 and TASK. The energy of slip hasn't been checked against measurements."], "members": [{"member": "TiAl3", "r2SCAN": 1594.0, "PBEsol": 1518.0, "RPBE": 1390.0, "LDA": 1550.0}, {"member": "TaAl3", "r2SCAN": 1923.0, "PBEsol": 1779.0, "RPBE": 1634.0, "LDA": 1823.0}], "agreement": {"margin": 5.0, "all methods": {"on_each_member's_sign": {"agree": 2, "disagree": 0}, "on_each_pair's_order": {"agree": 1, "disagree": 0}}, "PBEsol against r2SCAN": {"on_each_member's_sign": {"agree": 2, "disagree": 0}, "on_each_pair's_order": {"agree": 1, "disagree": 0}, "mean_difference": -110.0, "mean_absolute_difference_as_percent_of_the_mean_size": 6.3, "mean_absolute_difference_in_changes_between_members_as_percent_of_their_mean_size": 20.7}, "RPBE against r2SCAN": {"on_each_member's_sign": {"agree": 2, "disagree": 0}, "on_each_pair's_order": {"agree": 1, "disagree": 0}, "mean_difference": -246.0, "mean_absolute_difference_as_percent_of_the_mean_size": 14.0, "mean_absolute_difference_in_changes_between_members_as_percent_of_their_mean_size": 25.8}, "LDA against r2SCAN": {"on_each_member's_sign": {"agree": 2, "disagree": 0}, "on_each_pair's_order": {"agree": 1, "disagree": 0}, "mean_difference": -72.0, "mean_absolute_difference_as_percent_of_the_mean_size": 4.1, "mean_absolute_difference_in_changes_between_members_as_percent_of_their_mean_size": 17.0}}}]}